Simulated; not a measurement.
{"material": "Pnma SrY₂O₄(001) on P4₂/mnm MgSb₂O₆(001)", "family": "junctions of semiconductors and insulators", "design": {"substrate": "MgSb2O6", "film": "SrY2O4", "fit": 1}, "method": "One abrupt interface between two stoichiometric slabs in vacuum, at 0 K, with the film strained to the substrate. Indices are on the axes of each space group's standard setting. Each crystal was relaxed beforehand in r²SCAN+rVV10 in VASP. The learned potential PET-MAD ranked its faces and endings, and with D3 chose the arrangement, and but for magnetic metals and some other magnets set the film's thinning and inner displacements and each slab's far face, which DFT holds as they are. r²SCAN+rVV10 in our DFT code (PAW, 480 eV, dipole correction) relaxed up to 6 Å on each side of the interface, and the same atoms of each slab alone, for up to three pairs of endings. The values are those of the pair with the highest work of separation less the cost of its two cuts, which is the potential's less what the bare slabs gain in DFT. Band edges are those of the unstrained bulk crystals in HSE06, plus any spin–orbit shift from r²SCAN in VASP, lined up by the atoms' potentials in each slab's middle, and followed to the interface along any field there.", "check_against_measurements": {"summary": "The valence offsets were compared with published measurements on 103 pairs, whatever face was measured, and the conduction offsets on 40, many of them derived from measured gaps. They were 0.91 and 0.93 eV off (root mean square). Half of the valence offsets were within 0.38 eV, but 19 missed by over 1 eV, and the worst by 3.9 eV. Sorted afterwards, those with a face that is said to be made neutral by a partly filled plane, or with a warning of a field, did no better than predicting no change, and those with a gap of over 6 eV were about 1.2 eV off. The work and the dipole are unchecked. About a fifth of the library was added after this comparison: most of its magnets, ordered alloys and semimetals, every crystal of over 24 atoms, and those with Pr, Nd or a noble gas.", "properties": {"valence offset": {"bar": "missed, with a mean error in a change of 0.92 eV, against a bar of 0.35 and 1.76 for predicting no change", "least_change_taken_as_resolved": "0.95 eV"}, "conduction offset": {"bar": "missed, with a mean error in a change of 0.70 eV, against a bar of 0.35 and 1.42 for predicting no change", "least_change_taken_as_resolved": "0.95 eV"}}}, "warnings": ["Only those faces of SrY₂O₄ that have small cells were tried, so it may have one of lower energy.", "Nothing tests how far the two crystals would react in time, or whether this interface could be grown. Other faces, endings or oxygen contents can give very different values."], "caution": "Some of these results are doubtful; see the notes after them.", "substrate": {"formula": "MgSb2O6", "space_group": "P4_2/mnm", "lattice_lengths_A": [4.65, 4.65, 9.254], "face": "(001)", "cells_in_the_ending": 1, "outer_planes_before_relaxing": "SbO₂, MgO₂ at 1.6 Å", "on_the_relaxed_bare_face": "each element's outermost atom lies at a depth of 0.0 Å for O, 0.4 Å for Sb and 1.6 Å for Mg", "hse06_gap_eV": 3.27, "r2scan_rvv10_gap_without_spin_orbit_coupling_eV": 2.16, "spin_orbit_coupling_included": true, "bare_ionisation_energy_eV": 8.27, "bare_electron_affinity_eV": 4.99}, "film": {"formula": "SrY2O4", "space_group": "Pnma", "lattice_lengths_A": [10.03, 3.404, 11.889], "face": "(001)", "cells_in_the_ending": 1, "outer_planes_before_relaxing": "O, O at 0.5 Å, Sr at 0.8 Å, Y₂ at 1.3 Å", "on_the_relaxed_bare_face": "each element's outermost atom lies at a depth of 0.0 Å for O, 0.8 Å for Sr and 0.9 Å for Y", "note": "The lattice lengths are the unstrained crystal's, and the bare levels the strained film's.", "hse06_gap_eV": 5.3, "r2scan_rvv10_gap_without_spin_orbit_coupling_eV": 4.25, "spin_orbit_coupling_included": true, "bare_ionisation_energy_eV": 6.63, "bare_electron_affinity_eV": 1.33}, "fit": "2 cells of SrY₂O₄(001) on 3 of MgSb₂O₆(001), with [010] along [110], in 64.9 Å² and 220 atoms; the film is strained by −1.7% and −3.4% in the plane and +1.8% along its normal", "values": {"valence_offset_eV": 0.31, "conduction_offset_eV": 2.34, "work_of_separation_J_per_m2": 2.32, "shortest_distance_across_A": 2.0, "interface_dipole_eV": -1.33, "alignment": "staggered (type II), with the lower conduction edge in MgSb₂O₆ and the higher valence edge in SrY₂O₄"}, "standard_errors": {}, "definitions": {"valence_offset_eV": "The film's valence edge less the substrate's.", "conduction_offset_eV": "The film's conduction edge less the substrate's.", "work_of_separation_J_per_m2": "The energy to part the interface into two relaxed slabs, with the film still strained.", "shortest_distance_across_A": "The shortest distance between an atom of the substrate and one of the film.", "interface_dipole_eV": "How far joining raises the film's levels against the substrate's, from where a common vacuum level puts them."}, "search": ["the learned potential PET-MAD, with D3's dispersion, relaxed 32 placings, and has a work of separation of 2.44 J/m² for this one", "MgSb₂O₆ ends, before relaxing and in one cell of its face, in SbO₂, MgO₂ at 1.6 Å", "SrY₂O₄ ends, before relaxing and in one cell of its face, in O, O at 0.5 Å, Sr at 0.8 Å, Y₂ at 1.3 Å"], "other_endings": [], "bonding": "shortest distance across 2.00 Å (O–Sb, the film's atom first); contacts within 1.17 times their covalent radii and 0.7 Å of both atoms' shortest: O–Sb 4.6 per nm² at 2.00–2.01 Å, Y–O 4.6 per nm² at 2.21–2.45 Å, Sr–O 7.7 per nm² at 2.39–2.79 Å", "structure": {"cell_A": [[4.65, 4.65, 0.0], [-9.301, 4.65, 0.0], [0.0, 0.0, 56.0]], "symbols": "O O Sb Mg O O Sb O O O O Sb Mg O O Sb O O O O Sb Mg O O Sb O O O O Sb Mg O O Sb O O O O Sb Mg O O Sb O O O O Sb Mg O O Sb O O O O Sb Mg O O Sb O O O O Sb Mg O O Sb O O O O Sb Mg O O Sb O O O O Sb Mg O O Sb O O O O Sb Mg O O Sb O O O O Sb Mg O O Sb O O O O Sr Y Y O O O O Y Y Sr O O O O Sr Y Y O O O O Y Y Sr O O O O Sr Y Y O O O O Y Y Sr O O O O Sr Y Y O O O O Y Y Sr O O O O Sr Y Y O O O O Y Y Sr O O O O Sr Y Y O O O O Y Y Sr O O O O Sr Y Y O O O O Y Y Sr O O O O Sr Y Y O O O O Y Y Sr O O", "substrate_atoms": 108, "positions_from_the_learned_potential_A": [[-5.93, 3.37, 7.02], [-3.37, 5.93, 7.02], [-4.65, 4.65, 7.46], [-2.33, 6.97, 8.63], [-0.91, 5.56, 8.93], [-3.74, 8.38, 8.93], [-4.65, 4.65, 10.47], [-3.25, 6.05, 10.43], [-6.06, 3.25, 10.43], [-0.92, 5.57, 11.93], [-3.73, 8.38, 11.93], [-2.32, 6.97, 11.93], [-4.65, 4.65, 13.5], [-6.09, 3.21, 13.5], [-3.21, 6.09, 13.5], [-2.33, 6.98, 15.05], [-3.73, 8.38, 15.08], [-0.92, 5.57, 15.08], [-6.05, 3.25, 16.54], [-3.25, 6.05, 16.54], [-4.65, 4.65, 16.57], [-2.33, 6.98, 18.12], [-0.89, 5.54, 18.12], [-3.76, 8.41, 18.12], [-4.63, 4.66, 19.68], [-3.26, 6.1, 19.73], [-6.04, 3.27, 19.73], [-1.02, 5.52, 21.14], [-3.73, 8.39, 21.19], [-2.32, 7.02, 21.21], [-4.57, 4.72, 22.82], [-6.07, 3.35, 22.73], [-3.07, 6.1, 22.84], [-2.17, 7.1, 24.36], [-3.62, 8.43, 24.53], [-0.49, 5.87, 24.38], [-5.93, 8.02, 7.02], [-8.02, 5.93, 7.02], [-4.65, 9.3, 7.46], [-6.98, 6.97, 8.63], [-5.56, 5.56, 8.93], [0.91, 3.73, 8.93], [-4.65, 9.3, 10.47], [-7.9, 6.05, 10.43], [3.24, 3.25, 10.43], [-5.57, 5.57, 11.93], [0.92, 3.73, 11.93], [-6.97, 6.97, 11.93], [0.0, 0.0, 13.5], [3.21, 3.21, 13.5], [1.44, 1.44, 13.5], [2.33, 2.33, 15.05], [0.92, 3.73, 15.08], [-5.57, 5.57, 15.08], [3.25, 3.25, 16.54], [1.4, 1.4, 16.54], [0.0, 0.0, 16.57], [2.33, 2.33, 18.12], [-5.54, 5.54, 18.12], [0.89, 3.76, 18.12], [0.01, 0.01, 19.67], [-7.85, 6.03, 19.69], [3.22, 3.29, 19.69], [-5.52, 5.64, 21.21], [0.79, 3.64, 21.18], [2.33, 2.35, 21.14], [-9.1, 4.61, 22.86], [3.19, 3.4, 22.63], [1.44, 1.56, 22.72], [2.09, 2.8, 24.14], [0.5, 2.39, 25.08], [-5.94, 6.3, 24.91], [-1.28, 3.37, 7.02], [1.28, 5.93, 7.02], [0.0, 4.65, 7.46], [-2.33, 2.32, 8.63], [-0.91, 0.91, 8.93], [-3.74, 3.73, 8.93], [0.0, 4.65, 10.47], [1.4, 6.05, 10.43], [-1.41, 3.25, 10.43], [-0.92, 0.92, 11.93], [-3.73, 3.73, 11.93], [-2.32, 2.32, 11.93], [0.0, 4.65, 13.5], [-1.44, 3.21, 13.5], [1.44, 6.09, 13.5], [-2.33, 2.33, 15.05], [-3.73, 3.73, 15.08], [-0.92, 0.92, 15.08], [-1.4, 3.25, 16.54], [1.4, 6.05, 16.54], [0.0, 4.65, 16.57], [-2.33, 2.33, 18.12], [-0.89, 0.89, 18.12], [-3.76, 3.76, 18.12], [-0.02, 4.63, 19.67], [1.4, 6.02, 19.71], [-1.43, 3.23, 19.72], [-0.85, 0.94, 21.19], [-3.7, 3.74, 21.2], [-2.32, 2.27, 21.21], [-0.44, 4.59, 22.77], [-1.61, 2.92, 22.97], [1.27, 5.83, 22.51], [-3.14, 2.01, 24.24], [-3.82, 3.77, 24.38], [2.23, 4.72, 24.84], [0.04, 2.44, 48.98], [-3.57, 8.37, 48.51], [0.83, 6.29, 48.2], [-6.27, 4.1, 47.74], [-0.43, 0.58, 48.05], [-1.6, 6.4, 47.65], [0.39, 4.4, 46.65], [1.17, 1.3, 46.35], [-6.05, 3.88, 45.57], [2.09, 5.04, 45.23], [-1.46, 6.26, 45.2], [-3.83, 8.63, 44.75], [0.6, 6.52, 44.37], [1.39, 3.4, 43.93], [-2.09, 6.89, 43.13], [-7.51, 5.34, 42.65], [-0.3, 5.1, 42.34], [-0.31, 0.46, 41.85], [-6.05, 3.87, 41.84], [2.09, 5.04, 41.44], [-4.61, 2.44, 40.72], [-2.93, 7.74, 40.29], [-0.34, 0.48, 39.58], [-1.5, 6.3, 39.18], [2.07, 5.06, 39.17], [-7.24, 5.08, 38.67], [-0.03, 4.83, 38.36], [-5.45, 3.28, 37.88], [0.36, 2.12, 37.08], [-3.52, 8.32, 36.6], [0.89, 6.24, 36.29], [-6.07, 3.9, 35.8], [-0.33, 0.48, 35.79], [-1.5, 6.3, 35.39], [0.56, 4.25, 34.68], [1.2, 1.27, 34.24], [-6.05, 3.87, 33.53], [2.09, 5.04, 33.13], [-1.47, 6.27, 33.12], [-3.79, 8.58, 32.62], [0.63, 6.5, 32.32], [1.39, 3.4, 31.83], [-2.06, 6.87, 31.01], [-7.51, 5.35, 30.6], [-0.29, 5.08, 30.18], [-0.3, 0.45, 29.78], [-6.04, 3.91, 29.74], [2.1, 5.05, 29.44], [-4.57, 2.62, 28.58], [-2.97, 7.78, 28.34], [-0.39, 0.52, 27.51], [-1.46, 6.31, 27.32], [2.02, 5.03, 27.22], [-7.34, 5.16, 26.55], [-0.04, 4.8, 27.16], [-5.9, 3.35, 25.89], [2.36, 4.76, 48.98], [-5.9, 6.04, 48.51], [-1.49, 3.97, 48.2], [-3.95, 6.42, 47.74], [1.9, 2.9, 48.05], [-3.93, 4.08, 47.65], [-1.93, 2.08, 46.65], [3.49, 3.63, 46.35], [-3.73, 6.2, 45.57], [-0.24, 2.71, 45.23], [-3.79, 3.94, 45.2], [-6.16, 6.31, 44.75], [-1.72, 4.19, 44.37], [-0.93, 1.08, 43.93], [-4.42, 4.57, 43.13], [-5.19, 7.67, 42.65], [-2.62, 2.77, 42.34], [2.01, 2.78, 41.85], [-3.72, 6.2, 41.84], [-0.23, 2.71, 41.44], [-2.29, 4.76, 40.72], [-5.25, 5.41, 40.29], [1.99, 2.81, 39.58], [-3.82, 3.97, 39.18], [-0.26, 2.74, 39.17], [-4.92, 7.4, 38.67], [-2.36, 2.5, 38.36], [-3.13, 5.61, 37.88], [2.69, 4.44, 37.08], [-5.84, 5.99, 36.6], [-1.43, 3.91, 36.29], [-3.75, 6.22, 35.8], [1.99, 2.81, 35.79], [-3.82, 3.97, 35.39], [-1.76, 1.92, 34.68], [3.52, 3.6, 34.24], [-3.72, 6.2, 33.53], [-0.24, 2.71, 33.13], [-3.8, 3.95, 33.12], [-6.11, 6.26, 32.62], [-1.7, 4.18, 32.32], [-0.93, 1.08, 31.83], [-4.45, 4.6, 31.09], [-5.21, 7.65, 30.6], [-2.67, 2.82, 30.19], [2.0, 2.77, 29.77], [-3.75, 6.2, 29.76], [-0.26, 2.69, 29.38], [-2.48, 4.74, 28.55], [-5.27, 5.45, 28.12], [1.99, 2.85, 27.51], [-3.95, 4.14, 26.75], [-0.34, 2.75, 27.07], [-4.83, 7.49, 26.65], [-2.48, 2.39, 26.12], [-3.03, 5.97, 25.77]], "relaxed_positions_A": [[-5.93, 3.37, 7.02], [-3.37, 5.93, 7.02], [-4.65, 4.65, 7.46], [-2.33, 6.97, 8.63], [-0.91, 5.56, 8.93], [-3.74, 8.38, 8.93], [-4.65, 4.65, 10.47], [-3.25, 6.05, 10.43], [-6.06, 3.25, 10.43], [-0.92, 5.57, 11.93], [-3.73, 8.38, 11.93], [-2.32, 6.97, 11.93], [-4.65, 4.65, 13.5], [-6.09, 3.21, 13.5], [-3.21, 6.09, 13.5], [-2.33, 6.98, 15.05], [-3.73, 8.38, 15.08], [-0.92, 5.57, 15.08], [-6.05, 3.25, 16.54], [-3.25, 6.05, 16.54], [-4.65, 4.65, 16.57], [-2.33, 6.98, 18.12], [-0.89, 5.54, 18.12], [-3.76, 8.41, 18.12], [-4.63, 4.66, 19.69], [-3.26, 6.1, 19.72], [-6.04, 3.27, 19.72], [-1.02, 5.53, 21.13], [-3.73, 8.39, 21.18], [-2.32, 7.02, 21.21], [-4.57, 4.73, 22.83], [-6.08, 3.35, 22.72], [-3.07, 6.1, 22.83], [-2.17, 7.11, 24.35], [-3.61, 8.43, 24.52], [-0.5, 5.88, 24.34], [-5.93, 8.02, 7.02], [-8.02, 5.93, 7.02], [-4.65, 9.3, 7.46], [-6.98, 6.97, 8.63], [-5.56, 5.56, 8.93], [0.91, 3.73, 8.93], [-4.65, 9.3, 10.47], [-7.9, 6.05, 10.43], [3.24, 3.25, 10.43], [-5.57, 5.57, 11.93], [0.92, 3.73, 11.93], [-6.97, 6.97, 11.93], [0.0, 0.0, 13.5], [3.21, 3.21, 13.5], [1.44, 1.44, 13.5], [2.33, 2.33, 15.05], [0.92, 3.73, 15.08], [-5.57, 5.57, 15.08], [3.25, 3.25, 16.54], [1.4, 1.4, 16.54], [0.0, 0.0, 16.57], [2.33, 2.33, 18.12], [-5.54, 5.54, 18.12], [0.89, 3.76, 18.12], [0.01, 0.01, 19.67], [-7.85, 6.02, 19.68], [3.23, 3.29, 19.68], [-5.52, 5.64, 21.19], [0.8, 3.64, 21.17], [2.33, 2.35, 21.14], [-9.11, 4.61, 22.87], [3.19, 3.39, 22.63], [1.45, 1.55, 22.7], [2.09, 2.79, 24.14], [0.5, 2.34, 25.06], [-5.94, 6.29, 24.89], [-1.28, 3.37, 7.02], [1.28, 5.93, 7.02], [0.0, 4.65, 7.46], [-2.33, 2.32, 8.63], [-0.91, 0.91, 8.93], [-3.74, 3.73, 8.93], [0.0, 4.65, 10.47], [1.4, 6.05, 10.43], [-1.41, 3.25, 10.43], [-0.92, 0.92, 11.93], [-3.73, 3.73, 11.93], [-2.32, 2.32, 11.93], [0.0, 4.65, 13.5], [-1.44, 3.21, 13.5], [1.44, 6.09, 13.5], [-2.33, 2.33, 15.05], [-3.73, 3.73, 15.08], [-0.92, 0.92, 15.08], [-1.4, 3.25, 16.54], [1.4, 6.05, 16.54], [0.0, 4.65, 16.57], [-2.33, 2.33, 18.12], [-0.89, 0.89, 18.12], [-3.76, 3.76, 18.12], [-0.02, 4.63, 19.67], [1.4, 6.03, 19.7], [-1.43, 3.23, 19.71], [-0.86, 0.94, 21.17], [-3.7, 3.74, 21.19], [-2.33, 2.27, 21.21], [-0.45, 4.58, 22.77], [-1.61, 2.91, 22.95], [1.27, 5.83, 22.5], [-3.16, 1.99, 24.24], [-3.82, 3.76, 24.36], [2.21, 4.7, 24.82], [0.04, 2.44, 48.98], [-3.57, 8.37, 48.52], [0.83, 6.29, 48.2], [-6.27, 4.1, 47.74], [-0.43, 0.58, 48.05], [-1.6, 6.4, 47.65], [0.39, 4.4, 46.65], [1.17, 1.3, 46.35], [-6.05, 3.88, 45.58], [2.08, 5.04, 45.23], [-1.46, 6.26, 45.21], [-3.83, 8.63, 44.75], [0.6, 6.52, 44.37], [1.39, 3.4, 43.93], [-2.09, 6.89, 43.13], [-7.51, 5.34, 42.65], [-0.3, 5.09, 42.34], [-0.31, 0.46, 41.85], [-6.05, 3.87, 41.84], [2.09, 5.04, 41.44], [-4.61, 2.43, 40.73], [-2.93, 7.74, 40.29], [-0.34, 0.48, 39.58], [-1.5, 6.29, 39.18], [2.07, 5.06, 39.17], [-7.24, 5.08, 38.67], [-0.03, 4.83, 38.36], [-5.45, 3.28, 37.88], [0.36, 2.12, 37.09], [-3.52, 8.32, 36.61], [0.89, 6.24, 36.3], [-6.07, 3.9, 35.8], [-0.33, 0.48, 35.79], [-1.5, 6.3, 35.39], [0.56, 4.25, 34.68], [1.2, 1.27, 34.24], [-6.05, 3.87, 33.53], [2.09, 5.04, 33.13], [-1.47, 6.27, 33.12], [-3.79, 8.58, 32.63], [0.63, 6.5, 32.32], [1.39, 3.4, 31.84], [-2.05, 6.87, 30.99], [-7.51, 5.35, 30.58], [-0.29, 5.08, 30.24], [-0.31, 0.46, 29.78], [-6.04, 3.91, 29.73], [2.08, 5.05, 29.44], [-4.56, 2.6, 28.56], [-2.96, 7.77, 28.32], [-0.39, 0.51, 27.5], [-1.46, 6.29, 27.31], [2.01, 5.04, 27.23], [-7.34, 5.15, 26.56], [-0.04, 4.8, 27.0], [-5.89, 3.34, 25.88], [2.36, 4.76, 48.98], [-5.9, 6.04, 48.52], [-1.49, 3.97, 48.2], [-3.95, 6.42, 47.74], [1.9, 2.9, 48.05], [-3.93, 4.08, 47.65], [-1.93, 2.08, 46.65], [3.49, 3.63, 46.35], [-3.73, 6.2, 45.58], [-0.24, 2.71, 45.23], [-3.79, 3.93, 45.21], [-6.16, 6.31, 44.75], [-1.72, 4.19, 44.37], [-0.93, 1.08, 43.93], [-4.42, 4.56, 43.13], [-5.19, 7.66, 42.65], [-2.62, 2.77, 42.34], [2.01, 2.78, 41.85], [-3.72, 6.2, 41.84], [-0.23, 2.71, 41.44], [-2.29, 4.76, 40.73], [-5.25, 5.41, 40.29], [1.99, 2.81, 39.58], [-3.82, 3.97, 39.18], [-0.26, 2.73, 39.17], [-4.92, 7.4, 38.67], [-2.36, 2.5, 38.36], [-3.13, 5.6, 37.88], [2.69, 4.44, 37.09], [-5.85, 5.99, 36.61], [-1.43, 3.91, 36.3], [-3.75, 6.22, 35.8], [1.99, 2.81, 35.79], [-3.82, 3.97, 35.39], [-1.76, 1.92, 34.68], [3.52, 3.59, 34.24], [-3.72, 6.2, 33.53], [-0.24, 2.71, 33.13], [-3.8, 3.94, 33.12], [-6.11, 6.26, 32.63], [-1.7, 4.18, 32.32], [-0.93, 1.08, 31.84], [-4.44, 4.59, 31.07], [-5.21, 7.65, 30.57], [-2.67, 2.82, 30.21], [2.0, 2.78, 29.77], [-3.75, 6.19, 29.74], [-0.26, 2.7, 29.36], [-2.46, 4.72, 28.53], [-5.25, 5.43, 28.1], [1.98, 2.86, 27.5], [-3.94, 4.13, 26.74], [-0.34, 2.75, 27.07], [-4.84, 7.48, 26.64], [-2.48, 2.36, 26.1], [-3.02, 5.96, 25.75]], "largest_force_eV_per_A": 0.077}, "notes_on_the_results": {"warnings": ["In the slab of SrY₂O₄, the elements' potentials have shifted from the bulk's by amounts that differ by 0.30 eV, and their mean places its edges.", "The joined cell has rearranged, moving an atom of O in MgSb₂O₆ by 1.8 Å, and another search could end elsewhere.", "The crystals have begun to react or mix, and the values include that. These atoms have lost at least half of their shortest bonds to their own crystal, and are bonded to the other: 1 O of MgSb₂O₆ (from Mg to Y) and 1 O of MgSb₂O₆ (from Mg to Sr)."]}, "run_times": ["structure search with the learned potential PET-MAD and D3 (220 atoms): 508 s on 16 vCPUs (Intel Xeon).", "r²SCAN+rVV10 potentials and edges of a bulk crystal in our DFT code, 2 runs (18 to 28 atoms): 7 to 9 s each on 16 vCPUs (AMD EPYC).", "HSE06 band edges of a bulk crystal in our DFT code (18 atoms): 8 s on 16 vCPUs (AMD EPYC).", "HSE06 band edges of a bulk crystal in our DFT code (28 atoms): 7 s on 60 vCPUs (AMD EPYC).", "r²SCAN+rVV10 relaxation of a slab in our DFT code, 3 runs (108 to 220 atoms): 87 to 965 s each on 16 vCPUs (AMD EPYC, Intel Xeon).", "r²SCAN+rVV10 single point of a slab in our DFT code, 3 runs (108 to 220 atoms): 55 to 317 s each on 16 vCPUs (AMD EPYC, Intel Xeon)."]}